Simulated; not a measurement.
{"material": "P6/mmm YGa₂(10-11) on Fm-3m CaSe(100)", "family": "metals on semiconductors and insulators", "design": {"substrate": "CaSe", "film": "YGa2", "fit": 1}, "method": "One abrupt interface between two stoichiometric slabs in vacuum, at 0 K, with the film strained to the substrate. Indices are on the axes of each space group's standard setting. Each crystal was relaxed beforehand in r²SCAN+rVV10 in VASP. The learned potential PET-MAD ranked its faces and endings, and with D3 chose the arrangement, and but for magnetic metals and some other magnets set the film's thinning and inner displacements and each slab's far face, which DFT holds as they are. r²SCAN+rVV10 in our DFT code (PAW, 480 eV, dipole correction) relaxed up to 6 Å on each side of the interface, and the same atoms of each slab alone, for up to three pairs of endings. The values are those of the pair with the highest work of separation less the cost of its two cuts, which is the potential's less what the bare slabs gain in DFT. Band edges are those of the unstrained bulk crystals in HSE06, plus any spin–orbit shift from r²SCAN in VASP, lined up by the atoms' potentials in each slab's middle, and followed to the interface along any field there.", "check_against_measurements": {"summary": "The barriers were compared with published measurements on 249 pairs, whatever face was measured and with a pair's two barriers related by its measured gap, and were 0.45 eV off for electrons and 0.53 for holes (root mean square), with the largest misses on wide gaps. Their differences between two substrates under one metal beat predicting none, though for electrons only narrowly without the gaps of over 5 eV, but those between two metals on one substrate didn't: they were 0.44 eV off against 0.38, though 70% of those measured at 0.2 eV or more had the right sign. The works were compared with those of 62 pairs, mostly from liquid drops on ceramics or glass and then raised by 28% (the median by which the solid metals' calculated surface energies exceed their liquids' measured surface tensions), and were 0.76 J/m² too high on average, most of all on nitrides, SiC and diamond, and their differences were worse than predicting none (1.04 against 0.54 J/m²). The dipole is unchecked. Where two metals' barriers were calculated to differ by 0.65 eV or more, the measured difference was typically a third of that, so a ranking of metals is the calculation's, and may not hold in real contacts. The 25 electron barriers that were calculated at 0.6 eV or less, with 1.5 eV or more for holes, were 0.5 eV too low on average. About a fifth of the library was added after this comparison: most of its magnets, ordered alloys and semimetals, every crystal of over 24 atoms, and those with Pr, Nd or a noble gas. Eleven electron barriers with those metals, seven of them Cr's, were then 0.77 eV off, or 0.43 without Cr on BN, which was 2.2 eV too low. Three more were stopped unfinished.", "properties": {"electron barrier": {"bar": "missed, with an error in a change of substrate of 0.63 eV, against a bar of 0.40 and 1.31 for predicting no change", "least_change_taken_as_resolved": "0.65 eV"}, "hole barrier": {"bar": "missed, with an error in a change of substrate of 0.80 eV, against a bar of 0.40 and 1.71 for predicting no change", "least_change_taken_as_resolved": "0.8 eV"}}, "failed": {"a barrier's change between two metals on one substrate": "an error of 0.44 eV, against a bar of 0.40 and 0.38 for predicting no change", "work of separation": "an error in a change of 1.04 J/m², against a bar of 0.45 and 0.54 for predicting no change"}}, "known_limit": "Against measurements of liquid metals on crystals with a gap, this method's works of separation did worse than predicting no change. They are those of ideal, clean faces, and can be many times the measured ones, above all on diamond, SiC and nitrides. Our DFT code often warns that a k-mesh, which is shifted off Γ, lacks the crystal's symmetry. For 107 bulk crystals with that warning, the HSE06 gaps were within 0.1 eV of VASP's. Its effect on the slabs is untested.", "warnings": ["Nothing tests how far the two crystals would react in time, or whether this interface could be grown. Other faces, endings or oxygen contents can give very different values."], "substrate": {"formula": "CaSe", "space_group": "Fm-3m", "lattice_lengths_A": [5.92, 5.92, 5.92], "face": "(100)", "cells_in_the_ending": 1, "outer_planes_before_relaxing": "CaSe, CaSe at 3.0 Å", "on_the_relaxed_bare_face": "each element's outermost atom lies at a depth of 0.0 Å for Se and 0.1 Å for Ca", "hse06_gap_eV": 2.85, "r2scan_rvv10_gap_without_spin_orbit_coupling_eV": 2.46, "spin_orbit_coupling_included": true, "bare_ionisation_energy_eV": 5.03, "bare_electron_affinity_eV": 2.18}, "film": {"formula": "YGa2", "space_group": "P6/mmm", "lattice_lengths_A": [4.164, 4.164, 4.111], "face": "(10-11)", "cells_in_the_ending": 1, "outer_planes_before_relaxing": "Ga, Y at 0.5 Å, Ga at 0.9 Å, Ga at 2.7 Å", "on_the_relaxed_bare_face": "each element's outermost atom lies at a depth of 0.0 Å for Ga and 0.4 Å for Y", "note": "The lattice lengths are the unstrained crystal's, and the bare levels the strained film's.", "bare_work_function_eV": 4.17}, "fit": "4 cells of YGa₂(10-11) on 5 of CaSe(100), with [1-210] along [011], in 87.6 Å² and 130 atoms; the film is strained by +0.5% and −4.3% in the plane and +1.1% along its normal", "values": {"electron_barrier_eV": 0.79, "hole_barrier_eV": 2.06, "work_of_separation_J_per_m2": 0.66, "shortest_distance_across_A": 2.65, "interface_dipole_eV": 1.2}, "standard_errors": {}, "definitions": {"electron_barrier_eV": "The substrate's conduction edge less the Fermi level.", "hole_barrier_eV": "The Fermi level less the substrate's valence edge.", "work_of_separation_J_per_m2": "The energy to part the interface into two relaxed slabs, with the film still strained.", "shortest_distance_across_A": "The shortest distance between an atom of the substrate and one of the film.", "interface_dipole_eV": "How far joining raises the film's levels against the substrate's, from where a common vacuum level puts them."}, "search": ["the learned potential PET-MAD, with D3's dispersion, relaxed 32 placings, and has a work of separation of 0.71 J/m² for this one", "CaSe ends, before relaxing and in one cell of its face, in CaSe, CaSe at 3.0 Å", "YGa₂ ends, before relaxing and in one cell of its face, in Ga, Y at 0.5 Å, Ga at 0.9 Å, Ga at 2.7 Å"], "other_endings": [], "bonding": "shortest distance across 2.65 Å (Ga–Se, the film's atom first); contacts within 1.17 times their covalent radii and 0.7 Å of both atoms' shortest: Ga–Se 1.1 per nm² at 2.65 Å, Y–Se 3.4 per nm² at 2.95–3.35 Å, Ga–Ca 4.6 per nm² at 3.03–3.34 Å, Y–Ca 3.4 per nm² at 3.60–3.76 Å", "structure": {"cell_A": [[4.186, 0.0, 0.0], [0.0, 20.932, 0.0], [0.0, 0.0, 46.08]], "symbols": "Ca Se Ca Se Ca Se Ca Se Ca Se Ca Se Ca Se Ca Se Ca Se Ca Se Ca Se Ca Se Ca Se Ca Se Ca Se Ca Se Ca Se Ca Se Ca Se Ca Se Ca Se Ca Se Ca Se Ca Se Ca Se Ca Se Ca Se Ca Se Ca Se Ca Se Ca Se Ca Se Ca Se Ca Se Ca Se Ga Y Ga Ga Y Ga Ga Y Ga Ga Y Ga Ga Y Ga Ga Y Ga Ga Y Ga Ga Y Ga Ga Y Ga Ga Y Ga Ga Y Ga Ga Y Ga Ga Y Ga Ga Y Ga Ga Y Ga Ga Y Ga Ga Y Ga Ga Y Ga Ga Y Ga Ga Y Ga", "substrate_atoms": 70, "positions_from_the_learned_potential_A": [[0.0, 20.93, 7.06], [2.09, 2.09, 6.94], [2.09, 2.09, 9.91], [4.18, 20.93, 9.95], [0.0, 0.0, 12.89], [2.09, 2.09, 12.89], [2.09, 2.09, 15.85], [0.0, 0.0, 15.85], [0.0, 0.0, 18.81], [2.09, 2.09, 18.81], [2.08, 2.09, 21.72], [4.18, 0.04, 21.73], [0.02, 20.74, 24.58], [2.09, 1.94, 24.89], [0.0, 4.19, 7.06], [2.09, 6.28, 6.94], [2.09, 6.28, 9.91], [4.18, 4.19, 9.95], [0.0, 4.19, 12.89], [2.09, 6.28, 12.89], [2.09, 6.28, 15.85], [0.0, 4.19, 15.85], [0.0, 4.19, 18.81], [2.09, 6.28, 18.81], [2.09, 6.26, 21.77], [4.17, 4.16, 21.81], [4.12, 4.09, 24.78], [2.03, 6.14, 24.74], [0.0, 8.37, 7.06], [2.09, 10.46, 6.94], [2.09, 10.47, 9.91], [4.18, 8.37, 9.95], [0.0, 8.37, 12.89], [2.09, 10.47, 12.89], [2.09, 10.47, 15.85], [0.0, 8.37, 15.85], [0.0, 8.37, 18.81], [2.09, 10.47, 18.81], [2.13, 10.48, 21.84], [0.02, 8.36, 21.81], [0.03, 8.31, 24.75], [2.22, 10.5, 24.89], [0.0, 12.56, 7.06], [2.09, 14.65, 6.94], [2.09, 14.65, 9.91], [4.18, 12.56, 9.95], [0.0, 12.56, 12.89], [2.09, 14.65, 12.89], [2.09, 14.65, 15.85], [0.0, 12.56, 15.85], [0.0, 12.56, 18.81], [2.09, 14.65, 18.81], [2.09, 14.68, 21.76], [0.02, 12.58, 21.85], [0.04, 12.75, 24.8], [2.05, 14.85, 24.89], [0.0, 16.74, 7.06], [2.09, 18.84, 6.94], [2.09, 18.84, 9.91], [4.18, 16.74, 9.95], [0.0, 16.75, 12.89], [2.09, 18.84, 12.89], [2.09, 18.84, 15.85], [0.0, 16.75, 15.85], [0.0, 16.75, 18.81], [2.09, 18.84, 18.81], [2.09, 18.83, 21.66], [4.18, 16.73, 21.7], [4.13, 16.86, 24.59], [2.08, 18.82, 24.48], [1.78, 18.66, 39.14], [3.88, 20.62, 38.72], [3.88, 17.6, 38.4], [1.79, 0.28, 36.52], [1.79, 18.16, 36.0], [3.88, 20.41, 35.58], [3.88, 18.82, 33.78], [1.79, 0.12, 33.32], [1.79, 18.06, 32.88], [1.78, 16.44, 31.08], [3.87, 18.67, 30.67], [1.78, 20.71, 30.29], [1.77, 19.41, 28.1], [3.86, 0.59, 28.2], [3.88, 18.17, 27.6], [1.78, 8.2, 39.14], [3.88, 10.16, 38.72], [3.88, 7.14, 38.4], [1.79, 10.74, 36.52], [1.79, 7.69, 36.0], [3.88, 9.94, 35.58], [3.88, 8.35, 33.78], [1.79, 10.59, 33.32], [1.79, 7.6, 32.88], [1.8, 5.95, 31.06], [3.88, 8.27, 30.74], [1.76, 10.63, 30.04], [1.78, 8.69, 28.62], [3.8, 10.87, 27.78], [3.9, 7.84, 27.71], [3.88, 2.97, 39.14], [1.78, 4.92, 38.72], [1.78, 1.9, 38.4], [3.88, 5.51, 36.52], [3.88, 2.46, 36.0], [1.78, 4.71, 35.58], [1.79, 3.12, 33.78], [3.88, 5.36, 33.32], [3.88, 2.36, 32.88], [3.88, 0.79, 31.09], [1.8, 2.98, 30.47], [3.9, 5.22, 30.0], [3.89, 3.78, 27.94], [1.82, 5.9, 27.64], [1.79, 2.58, 27.45], [3.88, 13.43, 39.14], [1.78, 15.39, 38.72], [1.78, 12.37, 38.4], [3.88, 15.98, 36.52], [3.88, 12.92, 36.0], [1.78, 15.17, 35.58], [1.79, 13.59, 33.78], [3.88, 15.82, 33.32], [3.88, 12.83, 32.88], [3.86, 11.19, 31.13], [1.78, 13.53, 30.7], [3.88, 15.73, 30.04], [3.85, 13.97, 28.34], [1.81, 16.16, 27.73], [1.73, 12.84, 27.69]], "relaxed_positions_A": [[0.0, 20.93, 7.06], [2.09, 2.09, 6.94], [2.09, 2.09, 9.91], [4.18, 20.93, 9.95], [0.0, 0.0, 12.89], [2.09, 2.09, 12.89], [2.09, 2.09, 15.85], [0.0, 0.0, 15.85], [0.0, 0.0, 18.81], [2.09, 2.09, 18.81], [2.08, 2.1, 21.75], [4.18, 0.03, 21.72], [0.03, 20.73, 24.6], [2.08, 1.95, 24.85], [0.0, 4.19, 7.06], [2.09, 6.28, 6.94], [2.09, 6.28, 9.91], [4.18, 4.19, 9.95], [0.0, 4.19, 12.89], [2.09, 6.28, 12.89], [2.09, 6.28, 15.85], [0.0, 4.19, 15.85], [0.0, 4.19, 18.81], [2.09, 6.28, 18.81], [2.09, 6.26, 21.79], [4.17, 4.16, 21.8], [4.12, 4.1, 24.8], [2.03, 6.16, 24.73], [0.0, 8.37, 7.06], [2.09, 10.46, 6.94], [2.09, 10.47, 9.91], [4.18, 8.37, 9.95], [0.0, 8.37, 12.89], [2.09, 10.47, 12.89], [2.09, 10.47, 15.85], [0.0, 8.37, 15.85], [0.0, 8.37, 18.81], [2.09, 10.47, 18.81], [2.13, 10.48, 21.85], [0.02, 8.37, 21.8], [0.04, 8.32, 24.75], [2.26, 10.52, 24.87], [0.0, 12.56, 7.06], [2.09, 14.65, 6.94], [2.09, 14.65, 9.91], [4.18, 12.56, 9.95], [0.0, 12.56, 12.89], [2.09, 14.65, 12.89], [2.09, 14.65, 15.85], [0.0, 12.56, 15.85], [0.0, 12.56, 18.81], [2.09, 14.65, 18.81], [2.1, 14.68, 21.77], [0.02, 12.59, 21.83], [0.05, 12.75, 24.78], [2.06, 14.85, 24.84], [0.0, 16.74, 7.06], [2.09, 18.84, 6.94], [2.09, 18.84, 9.91], [4.18, 16.74, 9.95], [0.0, 16.75, 12.89], [2.09, 18.84, 12.89], [2.09, 18.84, 15.85], [0.0, 16.75, 15.85], [0.0, 16.75, 18.81], [2.09, 18.84, 18.81], [2.09, 18.84, 21.66], [4.18, 16.73, 21.68], [4.14, 16.86, 24.56], [2.09, 18.82, 24.47], [1.76, 18.58, 39.2], [3.86, 20.54, 38.78], [3.86, 17.52, 38.46], [1.77, 0.19, 36.58], [1.77, 18.07, 36.06], [3.86, 20.32, 35.64], [3.86, 18.73, 33.84], [1.77, 0.04, 33.38], [1.77, 17.98, 32.94], [1.77, 16.4, 31.11], [3.86, 18.66, 30.71], [1.77, 20.71, 30.28], [1.76, 19.42, 28.04], [3.85, 0.6, 28.21], [3.88, 18.19, 27.59], [1.76, 8.11, 39.2], [3.86, 10.07, 38.78], [3.86, 7.05, 38.46], [1.77, 10.66, 36.58], [1.77, 7.61, 36.06], [3.86, 9.86, 35.64], [3.86, 8.27, 33.84], [1.77, 10.5, 33.38], [1.77, 7.51, 32.94], [1.78, 5.86, 31.12], [3.87, 8.22, 30.77], [1.75, 10.56, 30.1], [1.77, 8.7, 28.58], [3.77, 10.9, 27.84], [3.88, 7.84, 27.72], [3.86, 2.88, 39.2], [1.76, 4.84, 38.78], [1.77, 1.82, 38.46], [3.86, 5.42, 36.58], [3.86, 2.37, 36.06], [1.77, 4.62, 35.64], [1.77, 3.03, 33.84], [3.86, 5.27, 33.38], [3.86, 2.28, 32.94], [3.86, 0.76, 31.11], [1.79, 2.94, 30.52], [3.88, 5.21, 30.01], [3.89, 3.76, 27.98], [1.81, 5.92, 27.67], [1.79, 2.63, 27.4], [3.86, 13.35, 39.2], [1.76, 15.3, 38.78], [1.77, 12.28, 38.46], [3.86, 15.89, 36.58], [3.86, 12.84, 36.06], [1.77, 15.09, 35.64], [1.77, 13.5, 33.84], [3.86, 15.74, 33.38], [3.86, 12.74, 32.94], [3.85, 11.11, 31.2], [1.76, 13.48, 30.72], [3.86, 15.73, 30.03], [3.83, 13.95, 28.36], [1.8, 16.15, 27.75], [1.7, 12.87, 27.68]], "largest_force_eV_per_A": 0.033}, "run_times": ["structure search with the learned potential PET-MAD and D3 (130 atoms): 103 s on 16 vCPUs (AMD EPYC).", "r²SCAN+rVV10 potentials and edges of a bulk crystal in our DFT code (2 atoms): 9 s on 16 vCPUs (AMD EPYC).", "HSE06 band edges of a bulk crystal in our DFT code (2 atoms): 5 s on 16 vCPUs (AMD EPYC).", "r²SCAN+rVV10 relaxation of a slab in our DFT code, 3 runs (60 to 130 atoms): 62 to 548 s each on 16 vCPUs (AMD EPYC).", "r²SCAN+rVV10 single point of a slab in our DFT code, 3 runs (60 to 130 atoms): 46 to 319 s each on 16 vCPUs (AMD EPYC)."]}